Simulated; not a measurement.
{"formula": "ScHf5Co6", "space_group": "Immm", "property": "magnetocrystalline anisotropy and orbital moments", "method": {"name": "r²SCAN with spin–orbit coupling, in the projected form, by second variation, summed by tetrahedra, without the spins' canting", "program": "dft", "known_error": "On 20 ferromagnetic metals in our tests, given their measured structures and orders, it had the measured easy direction for 16 and the anisotropy constant within a factor of two for 10, but another order can reverse its sign. r²SCAN has no unique form for spins that can tilt. On 60 random magnets with small cells, in the DFT code but with smearing, older PAW data and coarser k-meshes, the spin–orbit part in its multicollinear form, which we trust less, differed from the projected form's by a median of 21%, and had the other sign for 6."}, "notes": ["The anisotropy field is 2K/M, the magnetic hardness is √(K/μ₀M²), and the bound on the energy product is for a coercivity as large as that field.", "With so heavy an element, second variation can be a third off a self-consistent result.", "The anisotropy is for 0 K, and includes the dipolar energy. We haven't tested the orbital moments against measurements.", "An element's sites are numbered as they come in the structure.", "The remaining notes are on the crystal's structure and ground state.", "r²SCAN can give a metal moments that are too large, or that the real one lacks, and can choose the wrong order."], "structure": {"cell": {"a": 4.475, "b": 6.327, "c": 13.427}, "sites": [["Sc", "2a", 0, 0, 0], ["Hf", "2d", 0.5, 0, 0.5], ["Hf", "4i", 0, 0, 0.333], ["Hf", "4j", 0.5, 0, 0.1647], ["Co", "4h", 0, 0.2443, 0.5], ["Co", "8l", 0, 0.253, 0.1688]], "relaxed_in": "r²SCAN", "starting_structure": "a guess, made by putting other elements into another crystal's structure, and relaxing or resizing it with learned potentials"}, "values": {"anisotropy_constant_MJ_per_m3": 0.27, "anisotropy_energy_meV_per_magnetic_atom": 0.054, "easy_axis": "c", "hard_axis": "a", "direction_is_clear_of_the_k_point_error": true, "anisotropy_field_T": 2.2, "magnetic_hardness_parameter": 1.88, "bound_on_the_energy_product_kJ_per_m3": 19, "spin_magnetisation_T": 0.31, "orbital_moments_μB": {"spins along c": {"Sc": -0.019, "Hf1": 0.001, "Hf2": -0.023, "Hf3": -0.008, "Co1": 0.054, "Co2": 0.065}, "spins along b": {"Sc": -0.019, "Hf1": -0.016, "Hf2": -0.023, "Hf3": 0.001, "Co1": 0.061, "Co2": 0.062}}}, "ground_state": {"method": "r²SCAN", "program": "dft", "energy_above_hull_meV_per_atom": 0, "magnetic_order": "ferromagnetic"}, "notes_on_the_results": {"notes": ["Spin–orbit coupling is added to the collinear state by second variation. In r²SCAN the spin moments within atomic spheres are Sc −0.23, Hf1 −0.22, Hf2 −0.21, Hf3 −0.22, Co1 1.38, Co2 1.40 μB.", "The easiest direction is c. Spins along b cost 0.054 meV per magnetic atom more, and along a, the hardest, 0.114. The barrier between the first two is K = 0.272 MJ/m³, to within about 0.112 from the k-points and how they are summed.", "In meV per magnetic atom, the energy along b less that along c is made of +0.057 from spin–orbit coupling in second variation with smearing, −0.003 from removing the smearing and +0.000 from the dipolar fields between the atoms (without a sample's shape). Half the change in each element's spin–orbit energy is Sc −0.001, Hf +0.044, Co −0.002. That splits what two elements cause together equally between them, and would add up to the first part if second order were exact.", "Orbital moments are means over a site's atoms, projected on orthogonalised (Löwdin) atomic orbitals, in second variation, and positive where parallel to the atom's spin.", "The dipolar part is summed over the spin density of the run without spin–orbit coupling. It leaves out each atom's field on itself, taking an atom to be all the points that lie nearest to it.", "In its projected form, r²SCAN sees the spin density only along the direction that is being tested, so a tilt of the spins away from that direction has no exchange field. Symmetry lets the spins cant when they lie along some of these directions. The projected form leaves out the energy of that canting, which can exceed the whole anisotropy, and reverse its sign.", "The finest k-mesh has 6,561 points. The directions' energies are summed on it by tetrahedra, which have no smearing but converge more slowly with the k-mesh. The density, the spin and orbital moments and the elements' shares have a Gaussian smearing of 0.1 eV. The PAW data and the cutoff, of 561 eV, are the defaults of the DFT code."]}, "run_times": {"this_property": ["r²SCAN single point (12 atoms, 243 k-points, spin-polarised): 74 s on 8 vCPUs (Intel Xeon).", "NumPy and SciPy, dipolar sum over the spin density: 10 s on 8 vCPUs (Intel Xeon).", "r²SCAN single point with force-theorem magnetic anisotropy, continued from the converged state, 2 runs (12 atoms, 243 k-points, spin-polarised): 11 min (1,944-point k-mesh for the non-self-consistent bands) and 27 min (6,561-point k-mesh for the non-self-consistent bands) on 8 vCPUs (Intel Xeon).", "Together these used 5.2 vCPU-hours."]}}